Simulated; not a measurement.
{"series": "Adsorption of MeOH on AlN(10-10)", "what_changes": "how the surface is ended", "about": "These values are gathered from the members' own records, and the series may have further members that aren't given here. A pair of members is compared in the methods that have both. The methods disagree on it if two put it in opposite orders, each by more than any stated margin, and it's otherwise too close to tell if one is within that margin. Signs are counted likewise. A percentage is null where the mean size is within the margin. Agreement between methods doesn't show that they're right.", "quantities": [{"quantity": "adsorption energy, in eV", "methods_and_checks": ["Plane-wave PAW DFT, with one adsorbate in a periodic slab's cell. A learned potential proposed the poses, r²SCAN+rVV10 relaxed the best, and the other functionals took its lowest structure, which they relaxed again on metals and left as it was elsewhere, so another form may be lower in them. Each value is for the lowest structure found in which the adsorbate stays whole, counted from the clean slab and the free adsorbate, and is negative for binding. A member that reacted in every start, or in effect in its lowest structure, is missing. Reactions weren't searched for and no barrier was calculated, so a member with no remark on a lower product may be only metastable too. Members can also differ in their cell, as each one's coverage shows, and unlike surfaces in their slab's thickness and in how fully they're ended."], "members": [{"member": "bare AlN(10-10)", "note": "1.1 per nm²; O bonded to the surface's Al at 1.90 Å; the search also met a lower product of a reaction, at -3.13 eV in r²SCAN+rVV10; its class is unchecked against measurements", "r²SCAN+rVV10": -1.63, "rev-vdW-DF2": -1.48, "RPBE-D3": -1.37, "HSE06-D3": -1.61, "ωB97M-V": -1.63}, {"member": "AlN(10-10), with one F on each top Al and one H on each top N", "note": "1.1 per nm²; hydrogen-bonded; its class is unchecked against measurements", "r²SCAN+rVV10": -0.79, "rev-vdW-DF2": -0.7, "RPBE-D3": -0.68, "HSE06-D3": -0.74, "ωB97M-V": -0.78}, {"member": "AlN(10-10), with one NH₂ on each top Al and one H on each top N", "note": "1.1 per nm²; hydrogen-bonded; its class is unchecked against measurements", "r²SCAN+rVV10": -0.6, "rev-vdW-DF2": -0.54, "RPBE-D3": -0.54, "HSE06-D3": -0.56, "ωB97M-V": -0.53}, {"member": "AlN(10-10), with one OH on each top Al and one H on each top N", "note": "1.1 per nm²; hydrogen-bonded; counted from a metastable form of the clean slab; its class is unchecked against measurements", "r²SCAN+rVV10": -0.69, "rev-vdW-DF2": -0.63, "RPBE-D3": -0.56, "HSE06-D3": -0.67, "ωB97M-V": -0.64}], "agreement": {"margin": 0.05, "all methods": {"on_each_member's_sign": {"agree": 4, "disagree": 0}, "on_each_pair's_order": {"agree": 5, "disagree": 0, "too_close_to_tell": 1}}, "rev-vdW-DF2 against r²SCAN+rVV10": {"on_each_member's_sign": {"agree": 4, "disagree": 0}, "on_each_pair's_order": {"agree": 6, "disagree": 0}, "mean_difference": 0.09, "mean_absolute_difference_as_percent_of_the_mean_size": 9.7, "mean_absolute_difference_in_changes_between_members_as_percent_of_their_mean_size": 9.4}, "RPBE-D3 against r²SCAN+rVV10": {"on_each_member's_sign": {"agree": 4, "disagree": 0}, "on_each_pair's_order": {"agree": 5, "disagree": 0, "too_close_to_tell": 1}, "mean_difference": 0.14, "mean_absolute_difference_as_percent_of_the_mean_size": 15.1, "mean_absolute_difference_in_changes_between_members_as_percent_of_their_mean_size": 19.4}, "HSE06-D3 against r²SCAN+rVV10": {"on_each_member's_sign": {"agree": 4, "disagree": 0}, "on_each_pair's_order": {"agree": 6, "disagree": 0}, "mean_difference": 0.0325, "mean_absolute_difference_as_percent_of_the_mean_size": 3.5, "mean_absolute_difference_in_changes_between_members_as_percent_of_their_mean_size": 3.4}, "ωB97M-V against r²SCAN+rVV10": {"on_each_member's_sign": {"agree": 4, "disagree": 0}, "on_each_pair's_order": {"agree": 6, "disagree": 0}, "mean_difference": 0.0325, "mean_absolute_difference_as_percent_of_the_mean_size": 3.5, "mean_absolute_difference_in_changes_between_members_as_percent_of_their_mean_size": 7.8}}}]}